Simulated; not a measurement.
{"series": "Adsorption of single atoms on Si(100)-(2×1), with one F on each dimer atom", "what_changes": "the element", "about": "These values are gathered from the members' own records, and the series may have further members that aren't given here. A pair of members is compared in the methods that have both. The methods disagree on it if two put it in opposite orders, each by more than any stated margin, and it's otherwise too close to tell if one is within that margin. Signs are counted likewise. A percentage is null where the mean size is within the margin. Agreement between methods doesn't show that they're right.", "quantities": [{"quantity": "adsorption energy, in eV", "methods_and_checks": ["Plane-wave PAW DFT, with one adsorbate in a periodic slab's cell. A learned potential proposed the poses, r²SCAN+rVV10 relaxed the best, and the other functionals took its lowest structure, which they relaxed again on metals and left as it was elsewhere, so another form may be lower in them. Each value is for the lowest structure found in which the adsorbate stays whole, counted from the clean slab and the free adsorbate, and is negative for binding. A member that reacted in every start, or in effect in its lowest structure, is missing. Reactions weren't searched for and no barrier was calculated, so a member with no remark on a lower product may be only metastable too. Members can also differ in their cell, as each one's coverage shows, and unlike surfaces in their slab's thickness and in how fully they're ended."], "members": [{"member": "H", "note": "0.8 per nm²; H bonded to the surface's Si at 1.49 Å, with 1 Si–Si bond of the slab opened; its class is unchecked against measurements", "r²SCAN+rVV10": -1.46, "rev-vdW-DF2": -1.51, "RPBE-D3": -1.39, "HSE06-D3": -1.37, "ωB97M-V": -1.41}, {"member": "N", "note": "0.8 per nm²; N bonded to the surface's Si at 1.65 Å, with 1 Si–Si bond of the slab opened, reaching below the outermost atoms; its class is unchecked against measurements; its own record has a doubt", "r²SCAN+rVV10": -5.34, "rev-vdW-DF2": -5.57, "RPBE-D3": -5.26, "HSE06-D3": -5.13}, {"member": "F", "note": "0.8 per nm²; F bonded to the surface's Si at 1.59 Å, with 1 Si–Si bond of the slab opened; its class is unchecked against measurements", "r²SCAN+rVV10": -4.07, "rev-vdW-DF2": -4.13, "RPBE-D3": -3.81, "HSE06-D3": -3.81, "ωB97M-V": -3.95}, {"member": "Cl", "note": "0.8 per nm²; Cl bonded to the surface's Si at 2.05 Å, with 1 Si–Si and 1 Si–F bonds of the slab opened; its class is unchecked against measurements", "r²SCAN+rVV10": -2.55, "rev-vdW-DF2": -2.43, "RPBE-D3": -2.31, "HSE06-D3": -2.46, "ωB97M-V": -2.37}], "agreement": {"margin": 0.05, "all methods": {"on_each_member's_sign": {"agree": 4, "disagree": 0}, "on_each_pair's_order": {"agree": 6, "disagree": 0}}, "rev-vdW-DF2 against r²SCAN+rVV10": {"on_each_member's_sign": {"agree": 4, "disagree": 0}, "on_each_pair's_order": {"agree": 6, "disagree": 0}, "mean_difference": -0.055, "mean_absolute_difference_as_percent_of_the_mean_size": 3.4, "mean_absolute_difference_in_changes_between_members_as_percent_of_their_mean_size": 8.1}, "RPBE-D3 against r²SCAN+rVV10": {"on_each_member's_sign": {"agree": 4, "disagree": 0}, "on_each_pair's_order": {"agree": 6, "disagree": 0}, "mean_difference": 0.163, "mean_absolute_difference_as_percent_of_the_mean_size": 4.8, "mean_absolute_difference_in_changes_between_members_as_percent_of_their_mean_size": 5.5}, "HSE06-D3 against r²SCAN+rVV10": {"on_each_member's_sign": {"agree": 4, "disagree": 0}, "on_each_pair's_order": {"agree": 6, "disagree": 0}, "mean_difference": 0.162, "mean_absolute_difference_as_percent_of_the_mean_size": 4.8, "mean_absolute_difference_in_changes_between_members_as_percent_of_their_mean_size": 4.8}, "ωB97M-V against r²SCAN+rVV10": {"on_each_member's_sign": {"agree": 3, "disagree": 0}, "on_each_pair's_order": {"agree": 3, "disagree": 0}, "mean_difference": 0.117, "mean_absolute_difference_as_percent_of_the_mean_size": 4.3, "mean_absolute_difference_in_changes_between_members_as_percent_of_their_mean_size": 5.0}}}]}